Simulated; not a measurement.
{"material": "Cmcm NaAlF₄(010) on Fm-3m HfO₂(110)", "family": "junctions of semiconductors and insulators", "design": {"substrate": "HfO2 Fm-3m", "film": "NaAlF4", "fit": 1}, "method": "One abrupt interface between two stoichiometric slabs in vacuum, at 0 K, with the film strained to the substrate. Indices are on the axes of each space group's standard setting. Each crystal was relaxed beforehand in r²SCAN+rVV10 in VASP. The learned potential PET-MAD ranked its faces and endings, and with D3 chose the arrangement, and but for magnetic metals and some other magnets set the film's thinning and inner displacements and each slab's far face, which DFT holds as they are. r²SCAN+rVV10 in our DFT code (PAW, 480 eV, dipole correction) relaxed up to 6 Å on each side of the interface, and the same atoms of each slab alone, for up to three pairs of endings. The values are those of the pair with the highest work of separation less the cost of its two cuts, which is the potential's less what the bare slabs gain in DFT. Band edges are those of the unstrained bulk crystals in HSE06, plus any spin–orbit shift from r²SCAN in VASP, lined up by the atoms' potentials in each slab's middle, and followed to the interface along any field there.", "check_against_measurements": {"summary": "The valence offsets were compared with published measurements on 103 pairs, whatever face was measured, and the conduction offsets on 40, many of them derived from measured gaps. They were 0.91 and 0.93 eV off (root mean square). Half of the valence offsets were within 0.38 eV, but 19 missed by over 1 eV, and the worst by 3.9 eV. Sorted afterwards, those with a face that is said to be made neutral by a partly filled plane, or with a warning of a field, did no better than predicting no change, and those with a gap of over 6 eV were about 1.2 eV off. The work and the dipole are unchecked. About a fifth of the library was added after this comparison: most of its magnets, ordered alloys and semimetals, every crystal of over 24 atoms, and those with Pr, Nd or a noble gas.", "properties": {"valence offset": {"bar": "missed, with a mean error in a change of 0.92 eV, against a bar of 0.35 and 1.76 for predicting no change", "least_change_taken_as_resolved": "0.95 eV"}, "conduction offset": {"bar": "missed, with a mean error in a change of 0.70 eV, against a bar of 0.35 and 1.42 for predicting no change", "least_change_taken_as_resolved": "0.95 eV"}}}, "known_limit": "Our DFT code often warns that a k-mesh, which is shifted off Γ, lacks the crystal's symmetry. For 107 bulk crystals with that warning, the HSE06 gaps were within 0.1 eV of VASP's. Its effect on the slabs is untested.", "warnings": ["Nothing tests how far the two crystals would react in time, or whether this interface could be grown. Other faces, endings or oxygen contents can give very different values."], "substrate": {"formula": "HfO2", "space_group": "Fm-3m", "lattice_lengths_A": [5.038, 5.038, 5.038], "face": "(110)", "cells_in_the_ending": 1, "outer_planes_before_relaxing": "HfO₂, HfO₂ at 1.8 Å", "on_the_relaxed_bare_face": "each element's outermost atom lies at a depth of 0.0 Å for O and 0.3 Å for Hf", "hse06_gap_eV": 5.43, "r2scan_rvv10_gap_without_spin_orbit_coupling_eV": 4.29, "spin_orbit_coupling_included": true, "bare_ionisation_energy_eV": 6.6, "bare_electron_affinity_eV": 1.17}, "film": {"formula": "NaAlF4", "space_group": "Cmcm", "lattice_lengths_A": [3.606, 14.765, 5.215], "face": "(010)", "cells_in_the_ending": 1, "outer_planes_before_relaxing": "Na, F₂ at 0.4 Å, AlF at 1.6 Å, F₂ at 2.9 Å", "on_the_relaxed_bare_face": "each element's outermost atom lies at a depth of 0.0 Å for F, 0.0 Å for Na and 1.3 Å for Al", "note": "The lattice lengths are the unstrained crystal's, and the bare levels the strained film's.", "hse06_gap_eV": 9.29, "r2scan_rvv10_gap_without_spin_orbit_coupling_eV": 7.71, "spin_orbit_coupling_included": false, "bare_ionisation_energy_eV": 9.35, "bare_electron_affinity_eV": 0.06}, "fit": "1 cell of NaAlF₄(010) on 1 of HfO₂(110), with [100] along [1-10], in 17.9 Å² and 69 atoms; the film is strained by −1.2% and −3.4% in the plane and +1.8% along its normal", "values": {"valence_offset_eV": -3.78, "conduction_offset_eV": 0.08, "work_of_separation_J_per_m2": 1.47, "shortest_distance_across_A": 2.18, "interface_dipole_eV": -1.03, "alignment": "between types I and II, as the two conduction edges are nearly level"}, "standard_errors": {}, "definitions": {"valence_offset_eV": "The film's valence edge less the substrate's.", "conduction_offset_eV": "The film's conduction edge less the substrate's.", "work_of_separation_J_per_m2": "The energy to part the interface into two relaxed slabs, with the film still strained.", "shortest_distance_across_A": "The shortest distance between an atom of the substrate and one of the film.", "interface_dipole_eV": "How far joining raises the film's levels against the substrate's, from where a common vacuum level puts them."}, "search": ["the learned potential PET-MAD, with D3's dispersion, relaxed 32 placings, and has a work of separation of 1.55 J/m² for this one", "HfO₂ ends, before relaxing and in one cell of its face, in HfO₂, HfO₂ at 1.8 Å", "NaAlF₄ ends, before relaxing and in one cell of its face, in Na, F₂ at 0.4 Å, AlF at 1.6 Å, F₂ at 2.9 Å"], "other_endings": [], "bonding": "shortest distance across 2.18 Å (Na–O, the film's atom first); contacts within 1.17 times their covalent radii and 0.7 Å of both atoms' shortest: Na–O 11.1 per nm² at 2.18–2.37 Å, F–Hf 5.6 per nm² at 2.28 Å", "structure": {"cell_A": [[3.562, 0.0, 0.0], [0.0, 5.038, 0.0], [0.0, 0.0, 53.76]], "symbols": "Hf O O Hf O O Hf O O Hf O O Hf O O Hf O O Hf O O Hf O O Hf O O Hf O O Hf O O Na F F Al F F F F Al F F Na Na F F Al F F F F Al F F Na Na F F Al F F F F Al F F Na", "substrate_atoms": 33, "positions_from_the_learned_potential_A": [[0.0, 5.03, 6.95], [1.78, 1.21, 6.69], [1.78, 3.82, 6.69], [1.78, 2.52, 8.35], [0.0, 3.76, 8.52], [0.0, 1.26, 8.52], [3.56, 0.0, 10.37], [1.78, 1.26, 10.3], [1.78, 3.78, 10.3], [1.78, 2.52, 12.08], [0.0, 3.78, 12.08], [3.56, 1.26, 12.08], [0.0, 0.0, 13.86], [1.78, 1.26, 13.86], [1.78, 3.78, 13.86], [1.78, 2.52, 15.65], [0.0, 3.78, 15.65], [0.0, 1.26, 15.65], [0.0, 0.0, 17.43], [1.78, 1.26, 17.43], [1.78, 3.78, 17.43], [1.78, 2.52, 19.21], [0.0, 3.78, 19.21], [0.0, 1.26, 19.21], [0.0, 5.0, 20.94], [1.78, 1.02, 20.99], [1.78, 3.54, 21.03], [1.78, 2.62, 22.96], [3.56, 4.0, 22.79], [3.56, 1.49, 22.85], [3.56, 0.13, 24.44], [1.78, 1.27, 24.7], [1.78, 3.87, 24.55], [1.78, 0.39, 47.07], [0.0, 4.16, 46.97], [0.0, 1.68, 47.04], [0.0, 2.89, 45.77], [1.78, 2.88, 45.69], [0.01, 1.59, 44.48], [0.0, 4.11, 44.43], [1.78, 0.36, 43.21], [0.0, 0.36, 43.16], [0.0, 4.18, 41.88], [0.0, 1.59, 41.88], [1.78, 2.88, 41.47], [0.0, 0.36, 39.91], [1.78, 4.11, 39.5], [1.78, 1.66, 39.51], [1.78, 2.88, 38.22], [0.0, 2.88, 38.18], [1.78, 1.62, 36.94], [1.78, 4.14, 36.93], [0.0, 0.36, 35.69], [1.78, 0.36, 35.64], [1.78, 4.18, 34.36], [1.78, 1.59, 34.37], [0.0, 2.88, 33.95], [1.78, 0.36, 32.4], [0.0, 4.11, 31.98], [0.0, 1.66, 31.99], [0.0, 2.86, 30.71], [1.78, 2.91, 30.64], [0.0, 1.43, 29.59], [0.0, 3.96, 29.24], [1.78, 0.29, 28.16], [0.0, 0.38, 28.14], [0.0, 4.46, 26.6], [0.0, 1.82, 27.15], [1.78, 2.84, 26.48]], "relaxed_positions_A": [[0.0, 5.03, 6.95], [1.78, 1.21, 6.69], [1.78, 3.82, 6.69], [1.78, 2.52, 8.35], [0.0, 3.76, 8.52], [0.0, 1.26, 8.52], [3.56, 0.0, 10.37], [1.78, 1.26, 10.3], [1.78, 3.78, 10.3], [1.78, 2.52, 12.08], [0.0, 3.78, 12.08], [3.56, 1.26, 12.08], [0.0, 0.0, 13.86], [1.78, 1.26, 13.86], [1.78, 3.78, 13.86], [1.78, 2.52, 15.65], [0.0, 3.78, 15.65], [0.0, 1.26, 15.65], [0.0, 0.0, 17.43], [1.78, 1.26, 17.43], [1.78, 3.78, 17.43], [1.78, 2.52, 19.21], [0.0, 3.78, 19.21], [0.0, 1.26, 19.21], [0.0, 5.0, 20.94], [1.78, 1.03, 20.99], [1.78, 3.55, 21.02], [1.78, 2.62, 22.95], [3.56, 3.99, 22.79], [3.56, 1.47, 22.83], [3.56, 0.13, 24.43], [1.78, 1.28, 24.69], [1.78, 3.88, 24.55], [1.78, 0.4, 47.07], [0.0, 4.17, 46.97], [0.0, 1.69, 47.04], [0.0, 2.9, 45.77], [1.78, 2.88, 45.69], [0.01, 1.6, 44.48], [0.0, 4.12, 44.43], [1.78, 0.37, 43.21], [0.0, 0.37, 43.16], [0.0, 4.19, 41.88], [0.0, 1.6, 41.88], [1.78, 2.89, 41.47], [0.0, 0.37, 39.91], [1.78, 4.12, 39.5], [1.78, 1.67, 39.51], [1.78, 2.89, 38.23], [0.0, 2.89, 38.18], [1.78, 1.63, 36.94], [1.78, 4.15, 36.93], [0.0, 0.37, 35.69], [1.78, 0.37, 35.64], [1.78, 4.19, 34.36], [1.78, 1.6, 34.37], [0.0, 2.89, 33.96], [1.78, 0.37, 32.4], [0.0, 4.12, 31.98], [0.0, 1.67, 31.99], [0.0, 2.87, 30.7], [1.78, 2.92, 30.64], [0.0, 1.44, 29.59], [0.0, 3.97, 29.24], [1.78, 0.3, 28.16], [0.0, 0.39, 28.14], [0.0, 4.46, 26.61], [0.0, 1.82, 27.15], [1.78, 2.84, 26.48]], "largest_force_eV_per_A": 0.064}, "run_times": ["structure search with the learned potential PET-MAD and D3 (69 atoms): 223 s on 16 vCPUs (AMD EPYC).", "r²SCAN+rVV10 potentials and edges of a bulk crystal in our DFT code, 2 runs (3 to 12 atoms): 7 to 8 s each on 16 vCPUs (Intel Xeon).", "HSE06 band edges of a bulk crystal in our DFT code, 2 runs (3 to 12 atoms): 6 to 8 s each on 16 vCPUs (AMD EPYC, Intel Xeon).", "r²SCAN+rVV10 relaxation of a slab in our DFT code, 3 runs (33 to 69 atoms): 51 to 190 s each on 16 vCPUs (Intel Xeon).", "r²SCAN+rVV10 single point of a slab in our DFT code, 3 runs (33 to 69 atoms): 15 to 78 s each on 16 vCPUs (Intel Xeon)."]}